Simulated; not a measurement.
{"formula": "YPd5Sn2", "space_group": "Immm", "property": "Bader charges", "method": {"name": "r²SCAN, with Bader's analysis of the density", "program": "our DFT code", "known_error": "In our tests on over 100 crystals, our DFT code's and VASP's mean charges of an element differed by 0.01 e in the median, and by about 0.3 e at most, in perchlorates, where our DFT code's match a calculation with all the electrons."}, "notes": ["Sites are numbered by element in the order of the structure's list, and are given only where an element's atoms differ by 0.05 e or more.", "A Bader charge is not an oxidation state: in a salt it's usually smaller, and in an alloy it also counts how the atoms share the space.", "Our own script averages the atoms' charges, and gives any maximum of the density on a bond between two like atoms of a non-metal or metalloid to those atoms.", "Electrons between the atoms, as in an electride, count as an atom's unless the density has a maximum there.", "The values leave out spin–orbit coupling."], "caution": "The crystal's structure or ground state is in some doubt; see the notes after the results.", "values": {"mean_charges_e": {"Y": 1.78, "Pd": -0.62, "Sn": 0.66}, "charges_of_unlike_sites_e": {"Pd1": -0.5, "Pd2": -0.65}, "mean_basin_volumes_Å3": {"Y": 14.5, "Pd": 19.5, "Sn": 19.6}}, "structure": {"cell": {"a": 4.203, "b": 5.697, "c": 12.644}, "sites": [["Y", "2a", 0, 0, 0], ["Pd", "2d", 0.5, 0, 0.5], ["Pd", "8l", 0, 0.2412, 0.3859], ["Sn", "4j", 0.5, 0, 0.2867]], "relaxed_in": "r²SCAN", "starting_structure": "a guess, made by putting other elements into a known structure and scaling its cell"}, "ground_state": {"method": "r²SCAN", "program": "our DFT code", "energy_above_hull_meV_per_atom": 54, "magnetic_order": "none"}, "notes_on_the_results": {"notes": ["The remaining notes are on the crystal's structure and ground state.", "The crystal's relaxation moved far from the starting structure."]}, "run_times": {"this_property": ["Our DFT code, r²SCAN single point with Bader charges (8 atoms, 576 k-points): 26 s on 4 vCPUs (AMD EPYC)."]}}